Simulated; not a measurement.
{"series": "Adsorption of CoCp(CO)2 on monoclinic ZrO₂(-111)", "what_changes": "how the surface is ended", "about": "These values are gathered from the members' own records, and the series may have further members that aren't given here. A pair of members is compared in the methods that have both. The methods disagree on it if two put it in opposite orders, each by more than any stated margin, and it's otherwise too close to tell if one is within that margin. Signs are counted likewise. A percentage is null where the mean size is within the margin. Agreement between methods doesn't show that they're right.", "quantities": [{"quantity": "adsorption energy, in eV", "methods_and_checks": ["Plane-wave PAW DFT, with one adsorbate in a periodic slab's cell. A learned potential proposed the poses, r²SCAN+rVV10 relaxed the best, and the other functionals took its lowest structure, which they relaxed again on metals and left as it was elsewhere, so another form may be lower in them. Each value is for the lowest structure found in which the adsorbate stays whole, counted from the clean slab and the free adsorbate, and is negative for binding. A member that reacted in every start, or in effect in its lowest structure, is missing. Reactions weren't searched for and no barrier was calculated, so a member with no remark on a lower product may be only metastable too. Members can also differ in their cell, as each one's coverage shows, and unlike surfaces in their slab's thickness and in how fully they're ended."], "members": [{"member": "bare monoclinic ZrO₂(-111)", "note": "0.8 per nm²; O bonded to the surface's Zr at 2.15 Å; its class is unchecked against measurements", "r²SCAN+rVV10": -1.53, "rev-vdW-DF2": -1.13, "RPBE-D3": -0.65, "HSE06-D3": -1.54, "ωB97M-V": -1.44}, {"member": "fluorinated monoclinic ZrO₂(-111), with 18.0 F per nm²", "note": "0.8 per nm²; O bonded to the surface's Zr at 2.39 Å, with 1 Zr–F bond of the slab opened; counted from a metastable form of the clean slab; its class is unchecked against measurements", "r²SCAN+rVV10": -0.9, "rev-vdW-DF2": -0.7, "RPBE-D3": -0.53, "HSE06-D3": -0.94, "ωB97M-V": -0.83}, {"member": "hydroxylated monoclinic ZrO₂(-111), with 4.5 bridging OH per nm²", "note": "0.8 per nm²; O bonded to the surface's Zr at 2.68 Å, hydrogen-bonded; its class is unchecked against measurements", "r²SCAN+rVV10": -0.95, "rev-vdW-DF2": -0.71, "RPBE-D3": -0.69, "HSE06-D3": -0.99, "ωB97M-V": -0.93}], "agreement": {"margin": 0.05, "all methods": {"on_each_member's_sign": {"agree": 3, "disagree": 0}, "on_each_pair's_order": {"agree": 1, "disagree": 0, "too_close_to_tell": 2}}, "rev-vdW-DF2 against r²SCAN+rVV10": {"on_each_member's_sign": {"agree": 3, "disagree": 0}, "on_each_pair's_order": {"agree": 2, "disagree": 0, "too_close_to_tell": 1}, "mean_difference": 0.28, "mean_absolute_difference_as_percent_of_the_mean_size": 24.9, "mean_absolute_difference_in_changes_between_members_as_percent_of_their_mean_size": 31.7}, "RPBE-D3 against r²SCAN+rVV10": {"on_each_member's_sign": {"agree": 3, "disagree": 0}, "on_each_pair's_order": {"agree": 1, "disagree": 0, "too_close_to_tell": 2}, "mean_difference": 0.503, "mean_absolute_difference_as_percent_of_the_mean_size": 44.7, "mean_absolute_difference_in_changes_between_members_as_percent_of_their_mean_size": 98.4}, "HSE06-D3 against r²SCAN+rVV10": {"on_each_member's_sign": {"agree": 3, "disagree": 0}, "on_each_pair's_order": {"agree": 2, "disagree": 0, "too_close_to_tell": 1}, "mean_difference": -0.03, "mean_absolute_difference_as_percent_of_the_mean_size": 2.7, "mean_absolute_difference_in_changes_between_members_as_percent_of_their_mean_size": 4.8}, "ωB97M-V against r²SCAN+rVV10": {"on_each_member's_sign": {"agree": 3, "disagree": 0}, "on_each_pair's_order": {"agree": 2, "disagree": 0, "too_close_to_tell": 1}, "mean_difference": 0.06, "mean_absolute_difference_as_percent_of_the_mean_size": 5.3, "mean_absolute_difference_in_changes_between_members_as_percent_of_their_mean_size": 11.1}}}]}